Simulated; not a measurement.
{"series": "Local modes of Si_In–v_In in zinc-blende InP, by charge", "what_changes": "the charge", "about": "These values are gathered from the members' own records, and the series may have further members that aren't given here. A pair of members is compared in the methods that have both. The methods disagree on it if two put it in opposite orders, each by more than any stated margin, and it's otherwise too close to tell if one is within that margin. Signs are counted likewise. A percentage is null where the mean size is within the margin. Agreement between methods doesn't show that they're right.", "quantities": [{"quantity": "the harmonic wavenumber of the highest local vibrational mode of the defect's light atoms and their neighbours, in cm⁻¹", "methods_and_checks": ["Plane-wave PAW DFT in VASP, by finite displacements, in cells of 64 to 224 sites. Each method relaxes the defect itself, on one fixed lattice. A mode counts as local only outside the host's phonon bands, so a defect with none may still vibrate faster than one whose mode lies in a gap between them. Another method's value is for the mode that is highest in r²SCAN, though it may not be that method's own highest. It's r²SCAN's value times their ratio, which may be from a smaller cell or fewer k-points. A small v is a vacancy. For modes of heavier atoms, r²SCAN passed a check against 45 measured lines in semiconductors, with none in an oxide. It found no mode for one. Its harmonic values of the rest were 2.0% off on average and 9% at worst, and its changes between defects in one host were 8% off, with the right sign in 269 of the 270 that were over 3%. HSE06 was about 2% off, and PBEsol and RPBE 3 to 4% too low."], "members": [{"member": "-2", "note": "In r²SCAN it lies 30% above the host's phonon bands. The light atom with the largest share is Si (61%), which is nearest to P at 2.25 Å and P at 2.32 Å.", "r²SCAN": 443.0, "HSE06": 450.0, "PBEsol": 430.0, "RPBE": 440.0}, {"member": "-1", "note": "In r²SCAN it lies 30% above the host's phonon bands. The light atom with the largest share is Si (62%), which is nearest to P at 2.25 Å and P at 2.32 Å. A small gap between its levels may soften it.", "r²SCAN": 444.0, "HSE06": 454.0, "PBEsol": 431.0, "RPBE": 441.0}], "agreement": {"margin": 10.0, "all methods": {"on_each_member's_sign": {"agree": 2, "disagree": 0}, "on_each_pair's_order": {"agree": 0, "disagree": 0, "too_close_to_tell": 1}}, "HSE06 against r²SCAN": {"on_each_member's_sign": {"agree": 2, "disagree": 0}, "on_each_pair's_order": {"agree": 0, "disagree": 0, "too_close_to_tell": 1}, "mean_difference": 8.5, "mean_absolute_difference_as_percent_of_the_mean_size": 1.9, "mean_absolute_difference_in_changes_between_members_as_percent_of_their_mean_size": null}, "PBEsol against r²SCAN": {"on_each_member's_sign": {"agree": 2, "disagree": 0}, "on_each_pair's_order": {"agree": 0, "disagree": 0, "too_close_to_tell": 1}, "mean_difference": -13.0, "mean_absolute_difference_as_percent_of_the_mean_size": 2.9, "mean_absolute_difference_in_changes_between_members_as_percent_of_their_mean_size": null}, "RPBE against r²SCAN": {"on_each_member's_sign": {"agree": 2, "disagree": 0}, "on_each_pair's_order": {"agree": 0, "disagree": 0, "too_close_to_tell": 1}, "mean_difference": -3.0, "mean_absolute_difference_as_percent_of_the_mean_size": 0.7, "mean_absolute_difference_in_changes_between_members_as_percent_of_their_mean_size": null}}}]}